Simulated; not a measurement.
{"formula": "Ca3EuZr4O12", "space_group": "Pm", "property": "magnetic ground state among collinear orders", "method": {"name": "r²SCAN", "program": "dft", "known_error": "On compounds whose moments are Eu's in our tests, it told rightly whether a magnet has a net moment or is an antiferromagnet in 40 of 65, gave a net moment to 25 of the 51 antiferromagnets, and gave moments to all 6 that have no magnetic order. Its competing phases and elements may have used any of our builds. Put on one zero, their energies agreed within 0.13 meV per atom in nine of ten, but about one magnetic run in fifty ended in another state."}, "notes": ["The moments are spins alone, and a site's is that within a sphere whose radius is about 0.4 of its atom's shortest bond.", "r²SCAN can make the volume of a compound of divalent Eu 5% too small.", "r²SCAN puts europium's filled 4f states too high, so the real gap may be much wider than r²SCAN's."], "caution": "Some of these results are doubtful; see the notes after them.", "structure": {"cell": {"a": 5.62, "b": 8.052, "c": 5.791, "beta": 90.11}, "sites": [["Ca", "1a", 0, 0, 0], ["Ca", "1a", 0.4773, 0, 0.5069], ["Ca", "1b", 0.5039, 0.5, 0.6057], ["Eu", "1b", 0.9745, 0.5, 0.1028], ["Zr", "2c", 0.4874, 0.2474, 0.0544], ["Zr", "2c", 0.9884, 0.2483, 0.5528], ["O", "1a", 0.5964, 0, 0.0991], ["O", "1a", 0.8821, 0, 0.5916], ["O", "1b", 0.0949, 0.5, 0.529], ["O", "1b", 0.3976, 0.5, 0.0123], ["O", "2c", 0.1843, 0.1944, 0.2523], ["O", "2c", 0.2864, 0.1909, 0.7568], ["O", "2c", 0.685, 0.3058, 0.3537], ["O", "2c", 0.7836, 0.2985, 0.847]], "relaxed_in": "r²SCAN", "starting_structure": "a guess, made by putting other elements into another crystal's structure, and relaxing or resizing it with learned potentials"}, "values": {"magnetic_order": "ferromagnetic", "kind_of_order_is_decided_in_this_method": false, "net_moment_μB_per_formula_unit": 7.0, "magnetisation_T": 0.31, "site_moments_μB": {"Eu": 6.63}, "list_of_orders": [{"order": "spins opposed in none of the Eu–Eu pairs at 5.62 Å, none at 5.79 Å and all at 8.05 Å", "energy_meV_per_magnetic_atom": -0.3}, {"order": "parallel spins", "energy_meV_per_magnetic_atom": 0}, {"order": "spins opposed in none of the Eu–Eu pairs at 5.62 Å, all at 5.79 Å and all at 8.05 Å", "energy_meV_per_magnetic_atom": 0.1}, {"order": "spins opposed in all of the Eu–Eu pairs at 5.62 Å, none at 5.79 Å and all at 8.05 Å", "energy_meV_per_magnetic_atom": 0.2}]}, "ground_state": {"method": "r²SCAN", "program": "dft", "energy_above_hull_meV_per_atom": 3}, "notes_on_the_results": {"notes": ["By their coarse meshes of k-points, the list's energies can be several meV off.", "The lowest orders that were compared lie within 1 meV per magnetic atom of each other, so in this method the crystal would order only below about 10 K, if at all, unless other pairs of spins couple more strongly.", "The magnetic order is undecided, since the lowest states are too close to rank with confidence. One of them has opposed spins and no net moment, and the values are for another.", "No state is clearly lower than this one, of those found from eight collinear starts. The list's distances and energies, per Eu, are from rougher runs with fewer k-points, on the structure relaxed from parallel spins. With the full k-points, and relaxed only where that promised a gain, the best other state lies 0.2 meV per Eu lower. That is so slight that parallel spins are shown by convention. In the rougher runs, an opposed order at +0.1 meV per Eu has a gap in r²SCAN that is 0.07 eV wider than parallel spins'. The list leaves out further states, from +0.3 up."]}}